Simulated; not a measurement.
{"formula": "V9Se8", "space_group": "P1", "property": "a calculation that gave no result", "of": {"calculation": "the dielectric response"}, "method": {"name": "the dielectric response, for the crystal as relaxed in r²SCAN", "program": "dft"}, "notes": ["Perturbation theory here doesn't take r²SCAN with spin. So this calculation moves atoms for the vibrations and the Born charges, and takes the electronic permittivity from HSE06, or failing that from PBEsol. It also repeats the whole in PBEsol, for comparison.", "The remaining notes are on the crystal's structure and ground state.", "r²SCAN can choose the wrong magnetic order, or give one to a crystal that really has none."], "caution": "The crystal's structure or ground state is in some doubt; see the notes after the results.", "structure": {"cell": {"a": 6.75, "b": 6.986, "c": 7.318, "alpha": 74.93, "beta": 74.44, "gamma": 88.69}, "sites": [["V", "1a", 0, 0, 0], ["V", "1a", 0.0105, 0.9862, 0.5021], ["V", "1a", 0.178, 0.3723, 0.862], ["V", "1a", 0.2243, 0.3824, 0.3466], ["V", "1a", 0.6702, 0.2269, 0.0262], ["V", "1a", 0.8502, 0.6155, 0.3878], ["V", "1a", 0.8457, 0.6028, 0.8821], ["V", "1a", 0.919, 0.2952, 0.6656], ["V", "1a", 0.9276, 0.3014, 0.2197], ["Se", "1a", 0.136, 0.6364, 0.5542], ["Se", "1a", 0.1389, 0.6446, 0.0562], ["Se", "1a", 0.2633, 0.1175, 0.6501], ["Se", "1a", 0.2693, 0.1106, 0.1577], ["Se", "1a", 0.5895, 0.4897, 0.7298], ["Se", "1a", 0.6051, 0.4985, 0.2244], ["Se", "1a", 0.7232, 0.9568, 0.829], ["Se", "1a", 0.7243, 0.9672, 0.3355]], "relaxed_in": "r²SCAN", "starting_structure": "a guess, made by putting other elements into another crystal's structure, and relaxing or resizing it with learned potentials"}, "ground_state": {"method": "r²SCAN", "program": "dft", "energy_above_hull_meV_per_atom": 97, "magnetic_order": "antiferromagnetic"}, "notes_on_the_results": {"notes": ["It was stopped before it finished.", "The remaining notes are on the crystal's structure and ground state.", "Without a U, the gap in r²SCAN of a compound with moments on an open d shell can be several times too narrow."]}, "run_times": {"this_calculation": ["r²SCAN finite-difference Γ-point phonons with their ground state, unfinished (34 atoms, 80 k-points, spin-polarised): 13 h on 16 vCPUs (AMD EPYC)."]}}